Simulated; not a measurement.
{"formula": "Fr3Cm(PO4)2", "space_group": "P-3m1", "property": "magnetic ground state among collinear orders", "method": {"name": "r²SCAN", "program": "dft", "known_error": "On compounds of Ce, Yb and the actinides in our tests, it told rightly whether a magnet has a net moment or is an antiferromagnet in 29 of 41, and gave moments to 30 of 43 that have no magnetic order."}, "notes": ["The moments are spins alone, and a site's is that within a sphere whose radius is about 0.4 of its atom's shortest bond.", "The values with spin–orbit coupling rest on a further run, with no atom moved and the spins started along c. All the others leave it out.", "Nearly all the compounds of Cm and Fr from which the hull is built are copies of like elements' compounds, so a missing competing phase is likelier than usual.", "The gap in r²SCAN is typically 20 to 30% too narrow, by our tests.", "With spin–orbit coupling a gap in r²SCAN is usually too narrow, so it needn't be nearer the real one than the gap without.", "The nearest spins form triangles, whose three spins can't all be opposed. So a non-collinear order, which this search leaves out, may be lower."], "caution": "Some of these results are doubtful; see the notes after them.", "structure": {"cell": {"a": 5.93, "c": 8.75}, "sites": [["Fr", "1a", 0, 0, 0], ["Fr", "2d", "1/3", "2/3", 0.2304], ["Cm", "1b", 0, 0, 0.5], ["P", "2d", "1/3", "2/3", 0.7088], ["O", "2d", "1/3", "2/3", 0.8832], ["O", "6i", 0.1908, 0.8092, 0.6488]], "relaxed_in": "r²SCAN", "starting_structure": "a guess, made by putting other elements into another crystal's structure, with its cell estimated from like compounds, by learned potentials and a fit to DFT's volumes"}, "values": {"magnetic_order": "antiferromagnetic", "kind_of_order_is_decided_in_this_method": false, "net_moment_μB_per_formula_unit": 0.0, "site_moments_μB": {"Cm": [6.43, -6.43]}, "with_spin_orbit": {"sizes_of_spin_moments_μB": {"Cm": 6.26}}, "without_it_on_the_same_k_points": {"sizes_of_spin_moments_μB": {"Cm": 6.43}}, "list_of_orders": [{"order": "the ground state's order (spins opposed in 2/3 of the Cm–Cm pairs at 5.93 Å and all at 8.75 Å)", "energy_meV_per_magnetic_atom": -0.4}, {"order": "spins opposed in 2/3 of the Cm–Cm pairs at 5.93 Å and none at 8.75 Å", "energy_meV_per_magnetic_atom": -0.3}, {"order": "spins opposed in none of the Cm–Cm pairs at 5.93 Å and all at 8.75 Å", "energy_meV_per_magnetic_atom": -0.1}, {"order": "parallel spins", "energy_meV_per_magnetic_atom": 0}]}, "ground_state": {"method": "r²SCAN", "program": "dft", "energy_above_hull_meV_per_atom": 9}, "notes_on_the_results": {"notes": ["By their coarse meshes of k-points, the list's energies can be several meV off.", "The lowest orders that were compared lie within 1 meV per magnetic atom of each other, so in this method the crystal would order only below about 10 K, if at all, unless other pairs of spins couple more strongly.", "The crystal lies 9 meV per atom above another structure of this formula, one built by analogy with a form of Cs₃GdP₂O₈, in space group P2_1.", "The magnetic order is undecided, since the lowest states are too close to rank with confidence. One of them has a net moment of 7.0 μB per formula unit, and the values are for another. Spins are opposed in 2/3 of the Cm–Cm pairs at 5.93 Å. The spins form alternating (011) layers, 4.4 Å apart.", "This is the lowest state found from four collinear starts. The list's distances and energies, per Cm, are from rougher runs with fewer k-points, on the structure relaxed from parallel spins. With the full k-points, and relaxed only where that promised a gain, this state lies 0.4 meV per Cm below parallel spins. Relaxing this order promised next to no gain, so its structure is the one to which the parallel start relaxed. The gap depends on the order: in r²SCAN and on the same k-points, another state, with a net moment of 7.0 μB per formula unit, has a gap that is 0.08 eV narrower.", "The ground state's band edges weren't searched for again with spin–orbit coupling, so its gap with that may be too wide."]}}